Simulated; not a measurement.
{"series": "Adsorption of compounds of Mo on 4H-SiC(0001), with one OH on each top Si atom", "what_changes": "the ligands", "about": "These values are gathered from the members' own records, and the series may have further members that aren't given here. A pair of members is compared in the methods that have both. The methods disagree on it if two put it in opposite orders, each by more than any stated margin, and it's otherwise too close to tell if one is within that margin. Signs are counted likewise. A percentage is null where the mean size is within the margin. Agreement between methods doesn't show that they're right.", "quantities": [{"quantity": "adsorption energy, in eV", "methods_and_checks": ["Plane-wave PAW DFT, with one adsorbate in a periodic slab's cell. A learned potential proposed the poses, r²SCAN+rVV10 relaxed the best, and the other functionals took its lowest structure, which they relaxed again on metals and left as it was elsewhere, so another form may be lower in them. Each value is for the lowest structure found in which the adsorbate stays whole, counted from the clean slab and the free adsorbate, and is negative for binding. A member that reacted in every start, or in effect in its lowest structure, is missing. Reactions weren't searched for and no barrier was calculated, so a member with no remark on a lower product may be only metastable too. Members can also differ in their cell, as each one's coverage shows, and unlike surfaces in their slab's thickness and in how fully they're ended."], "members": [{"member": "MoO2Cl2", "note": "1.0 per nm²; hydrogen-bonded; its class is unchecked against measurements", "r²SCAN+rVV10": -0.45, "rev-vdW-DF2": -0.34, "RPBE-D3": -0.39, "HSE06-D3": -0.52, "ωB97M-V": -0.45}, {"member": "MoOCl4", "note": "1.0 per nm²; no bond to the surface; its class is unchecked against measurements; its own record has a doubt", "r²SCAN+rVV10": -0.58, "rev-vdW-DF2": -0.48, "RPBE-D3": -0.55, "HSE06-D3": -0.64}, {"member": "MoCl5", "note": "1.0 per nm²; no bond to the surface; its class is unchecked against measurements; its own record has a doubt", "r²SCAN+rVV10": -0.5, "rev-vdW-DF2": -0.39, "RPBE-D3": -0.44, "HSE06-D3": -0.61}, {"member": "MoF6", "note": "1.0 per nm²; hydrogen-bonded; its class is unchecked against measurements; its own record has a doubt", "r²SCAN+rVV10": -0.34, "rev-vdW-DF2": -0.25, "RPBE-D3": -0.3, "HSE06-D3": -0.28}, {"member": "Mo(CO)6", "note": "1.0 per nm²; no bond to the surface; its class is unchecked against measurements", "r²SCAN+rVV10": -0.42, "rev-vdW-DF2": -0.32, "RPBE-D3": -0.38, "HSE06-D3": -0.45, "ωB97M-V": -0.45}, {"member": "Mo(C6H6)2", "note": "1.0 per nm²; no bond to the surface; its class is unchecked against measurements; its own record has a doubt", "r²SCAN+rVV10": -0.57, "rev-vdW-DF2": -0.47, "RPBE-D3": -0.55, "HSE06-D3": -0.61}, {"member": "Mo(NtBu)2(NMe2)2", "note": "0.6 per nm²; hydrogen-bonded; its class is unchecked against measurements", "r²SCAN+rVV10": -0.88, "rev-vdW-DF2": -0.71, "RPBE-D3": -0.78, "HSE06-D3": -0.86, "ωB97M-V": -0.92}], "agreement": {"margin": 0.05, "all methods": {"on_each_member's_sign": {"agree": 7, "disagree": 0}, "on_each_pair's_order": {"agree": 16, "disagree": 0, "too_close_to_tell": 5}}, "rev-vdW-DF2 against r²SCAN+rVV10": {"on_each_member's_sign": {"agree": 7, "disagree": 0}, "on_each_pair's_order": {"agree": 18, "disagree": 0, "too_close_to_tell": 3}, "mean_difference": 0.111, "mean_absolute_difference_as_percent_of_the_mean_size": 20.9, "mean_absolute_difference_in_changes_between_members_as_percent_of_their_mean_size": 13.1}, "RPBE-D3 against r²SCAN+rVV10": {"on_each_member's_sign": {"agree": 7, "disagree": 0}, "on_each_pair's_order": {"agree": 18, "disagree": 0, "too_close_to_tell": 3}, "mean_difference": 0.05, "mean_absolute_difference_as_percent_of_the_mean_size": 9.4, "mean_absolute_difference_in_changes_between_members_as_percent_of_their_mean_size": 15.5}, "HSE06-D3 against r²SCAN+rVV10": {"on_each_member's_sign": {"agree": 7, "disagree": 0}, "on_each_pair's_order": {"agree": 16, "disagree": 0, "too_close_to_tell": 5}, "mean_difference": -0.0329, "mean_absolute_difference_as_percent_of_the_mean_size": 10.4, "mean_absolute_difference_in_changes_between_members_as_percent_of_their_mean_size": 35.0}, "ωB97M-V against r²SCAN+rVV10": {"on_each_member's_sign": {"agree": 3, "disagree": 0}, "on_each_pair's_order": {"agree": 2, "disagree": 0, "too_close_to_tell": 1}, "mean_difference": -0.0233, "mean_absolute_difference_as_percent_of_the_mean_size": 4.0, "mean_absolute_difference_in_changes_between_members_as_percent_of_their_mean_size": 8.7}}}]}